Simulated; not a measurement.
{"formula": "CaMnAl9", "space_group": "P6_3/mmc", "property": "Bader charges", "method": {"name": "r²SCAN, with Bader's analysis of the density", "program": "our DFT code", "known_error": "In our tests on over 100 crystals, our DFT code's and VASP's mean charges of an element differed by 0.01 e in the median, and by about 0.3 e at most, in perchlorates, where our DFT code's match a calculation with all the electrons."}, "notes": ["Sites are numbered by element in the order of the structure's list, and are given only where an element's atoms differ by 0.05 e or more.", "A range is over the atoms of one site, which the magnetic order or its distortion makes unlike.", "A Bader charge is not an oxidation state: in a salt it's usually smaller, and in an alloy it also counts how the atoms share the space.", "Our own script averages the atoms' charges, and gives any maximum of the density on a bond between two like atoms of a non-metal or metalloid to those atoms.", "Electrons between the atoms, as in an electride, count as an atom's unless the density has a maximum there.", "The remaining notes are on the crystal's structure and ground state.", "r²SCAN can give a metal moments that are too large, or that the real one lacks, and can choose the wrong order."], "caution": "The crystal's structure or ground state is in some doubt; see the notes after the results.", "structure": {"cell": {"a": 7.397, "c": 8.27}, "sites": [["Ca", "2b", 0, 0, 0.25], ["Mn", "2c", "1/3", "2/3", 0.25], ["Al", "6h", 0.5295, 0.059, 0.25], ["Al", "12k", 0.2084, 0.4168, 0.022]], "relaxed_in": "r²SCAN", "starting_structure": "a guess, made by putting other elements into another crystal's structure, and relaxing or resizing it with learned potentials"}, "values": {"mean_charges_e": {"Ca": 1.39, "Mn": -4.18, "Al": 0.31}, "charges_of_unlike_sites_e": {"Al1": 0.47, "Al2": {"from": 0.18, "to": 0.27}}, "mean_basin_volumes_Å3": {"Ca": 15.1, "Mn": 30.9, "Al": 16.7}}, "ground_state": {"method": "r²SCAN", "program": "our DFT code", "energy_above_hull_meV_per_atom": 55, "magnetic_order": "antiferromagnetic"}, "notes_on_the_results": {"notes": ["The remaining notes are on the crystal's structure and ground state.", "In its magnetic order, a distortion shifts atoms by up to 0.07 Å, which is averaged out in the structure that is given."]}, "run_times": {"this_property": ["Our DFT code, r²SCAN single point with Bader charges (44 atoms, 144 k-points, spin-polarised): 2.1 min on 16 vCPUs (AMD EPYC)."]}}